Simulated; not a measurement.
{"material": "F-43m BeS(100) on Pnnm OsSb₂(101)", "family": "junctions of semiconductors and insulators", "design": {"substrate": "OsSb2", "film": "BeS", "fit": 1}, "method": "One abrupt interface between two stoichiometric slabs in vacuum, at 0 K, with the film strained to the substrate. Each crystal was relaxed beforehand in r²SCAN+rVV10 in VASP. The learned potential PET-MAD ranked its faces and endings, and with D3 chose the arrangement, and but for a ferromagnet set the film's thinning and inner displacements and each slab's far face, which DFT holds as they are. r²SCAN+rVV10 in our DFT code (PAW, 480 eV, dipole correction) relaxed up to 6 Å on each side of the interface, and the same atoms of each slab alone, for up to three pairs of endings. The values are those of the pair with the highest work of separation less what its two cuts cost in the potential. Band edges are those of the unstrained bulk crystals in HSE06, plus any spin–orbit shift from r²SCAN in VASP, lined up by the atoms' potentials in each slab's middle, and followed to the interface along any field there.", "check_against_measurements": {"summary": "The valence offsets were compared with published measurements on 103 pairs, whatever face was measured, and the conduction offsets on 40, many of them derived from measured gaps. They were 0.91 and 0.93 eV off (root mean square). Half of the valence offsets were within 0.38 eV, but 19 missed by over 1 eV, and the worst by 3.9 eV. Sorted afterwards, those with a face that is said to be made neutral by a partly filled plane, or with a warning of a field, did no better than predicting no change, and those with a gap of over 6 eV were about 1.2 eV off. The work and the dipole are unchecked. About a fifth of the library was added after this comparison: most of its magnets, ordered alloys and semimetals, every crystal of over 24 atoms, and those with Pr, Nd or a noble gas.", "properties": {"valence offset": {"bar": "missed, with a mean error in a change of 0.92 eV, against a bar of 0.35 and 1.76 for predicting no change", "least_change_taken_as_resolved": "0.95 eV"}, "conduction offset": {"bar": "missed, with a mean error in a change of 0.70 eV, against a bar of 0.35 and 1.42 for predicting no change", "least_change_taken_as_resolved": "0.95 eV"}}}, "known_limit": "Where a line on other endings gives only their values, their warnings weren't printed. Such an ending may have a field, charge in its bands, next to no gap or rearranged atoms, as about half of those in a test of junctions did. Our DFT code often warns that a k-mesh, which is shifted off Γ, lacks the crystal's symmetry. For 107 bulk crystals with that warning, the HSE06 gaps were within 0.1 eV of VASP's. Its effect on the slabs is untested.", "warnings": ["BeS's bare levels, and so the dipole, are those of its partly filled plane, and may be far from a real surface's.", "Nothing tests whether the two crystals would react, or whether this interface could be grown. Other faces, endings or oxygen contents can give very different values."], "caution": "Some of these results are doubtful; see the notes after them.", "substrate": {"formula": "OsSb2", "space_group": "Pnnm", "lattice_lengths_A": [5.95, 6.703, 3.226], "face": "(101)", "cells_in_the_ending": 1, "outer_planes_before_relaxing": "Sb₂, Os₂ at 0.5 Å, Sb₂ at 1.0 Å, Sb₂ at 2.8 Å", "hse06_gap_eV": 0.88, "spin_orbit_coupling_included": true, "bare_ionisation_energy_eV": 5.02, "bare_electron_affinity_eV": 4.13}, "film": {"formula": "BeS", "space_group": "F-43m", "lattice_lengths_A": [4.865, 4.865, 4.865], "face": "(100)", "cells_in_the_ending": 2, "outer_planes_before_relaxing": "Be, S₂ at 1.2 Å, Be₂ at 2.4 Å", "hse06_gap_eV": 4.08, "spin_orbit_coupling_included": false, "bare_ionisation_energy_eV": 6.44, "bare_electron_affinity_eV": 2.36}, "fit": "4 cells of BeS(100) on 1 of OsSb₂(101), with [01-1] along [010], in 45.4 Å² and 112 atoms; the film is strained by −1.6% and −2.6% in the plane and +1.8% along its normal", "values": {"valence_offset_eV": -0.77, "conduction_offset_eV": 2.42, "work_of_separation_J_per_m2": 1.13, "shortest_distance_across_A": 2.31, "interface_dipole_eV": 0.65, "alignment": "straddling (type I), with the lower conduction edge in OsSb₂ and the higher valence edge in OsSb₂"}, "standard_errors": {}, "definitions": {"valence_offset_eV": "The film's valence edge less the substrate's.", "conduction_offset_eV": "The film's conduction edge less the substrate's.", "work_of_separation_J_per_m2": "The energy to part the interface into two relaxed slabs, with the film still strained.", "shortest_distance_across_A": "The shortest distance between an atom of the substrate and one of the film.", "interface_dipole_eV": "How far joining raises the film's levels against the substrate's, from where a common vacuum level puts them."}, "search": ["the learned potential PET-MAD, with D3's dispersion, relaxed 32 placings of 2 pairs of endings, and has a work of separation of 1.34 J/m² for this one", "OsSb₂ ends, before relaxing and in one cell of its face, in Sb₂, Os₂ at 0.5 Å, Sb₂ at 1.0 Å, Sb₂ at 2.8 Å", "BeS(100) is made neutral by a partly filled outer plane, and ends, before relaxing and in 2 cells of its face, in Be, S₂ at 1.2 Å, Be₂ at 2.4 Å"], "other_endings": ["in the same DFT with BeS ending in S, Be₂ at 1.2 Å, S₂ at 2.4 Å, which ranks 0.16 J/m² behind: valence offset −2.11 eV, conduction offset +1.08 eV, dipole +1.48 eV and work of separation 1.00 J/m²"], "bonding": "shortest distance across 2.31 Å (Be–Os, the film's atom first); contacts within 1.17 times their covalent radii and 0.7 Å of both atoms' shortest: Be–Os 4.4 per nm² at 2.31 Å, S–Sb 4.4 per nm² at 2.62 Å", "structure": {"cell_A": [[6.703, 0.0, 0.0], [0.0, 6.768, 0.0], [0.0, 0.0, 56.0]], "symbols": "Sb Sb Os Os Sb Sb Sb Sb Os Os Sb Sb Sb Sb Os Os Sb Sb Sb Sb Os Os Sb Sb Sb Sb Os Os Sb Sb Sb Sb Os Os Sb Sb Sb Sb Os Os Sb Sb Sb Sb Os Os Sb Sb Be S S Be Be S S Be Be S S Be Be S S Be Be S S Be Be S S Be Be S S Be Be S S Be Be S S Be Be S S Be Be S S Be Be S S Be Be S S Be Be S S Be Be S S Be Be S S Be", "substrate_atoms": 48, "positions_from_the_learned_potential_A": [[2.37, 3.09, 7.53], [0.98, 6.47, 7.54], [0.08, 4.12, 8.11], [3.26, 0.74, 8.11], [4.32, 5.11, 8.28], [5.73, 1.72, 8.28], [2.4, 1.54, 10.36], [0.95, 4.92, 10.36], [6.69, 2.47, 10.84], [3.37, 5.86, 10.84], [4.3, 3.46, 11.31], [5.76, 0.07, 11.31], [2.4, 6.74, 13.15], [0.95, 3.35, 13.15], [0.0, 0.92, 13.67], [3.35, 4.3, 13.67], [4.3, 1.87, 14.18], [5.76, 5.25, 14.18], [2.4, 5.2, 15.99], [0.95, 1.82, 15.99], [0.0, 6.15, 16.5], [3.35, 2.76, 16.5], [4.3, 0.33, 17.02], [5.76, 3.71, 17.02], [2.4, 3.66, 18.82], [0.95, 0.28, 18.82], [0.0, 4.61, 19.34], [3.35, 1.23, 19.34], [4.3, 5.56, 19.85], [5.76, 2.18, 19.85], [2.4, 2.13, 21.66], [0.95, 5.51, 21.66], [0.0, 3.07, 22.17], [3.35, 6.46, 22.17], [4.3, 4.02, 22.69], [5.76, 0.64, 22.69], [2.41, 0.56, 24.53], [0.94, 3.94, 24.53], [0.01, 1.54, 25.0], [3.34, 4.92, 25.0], [4.32, 2.47, 25.49], [5.74, 5.85, 25.48], [2.37, 5.71, 27.53], [0.98, 2.32, 27.53], [6.65, 6.72, 27.74], [3.4, 3.33, 27.74], [4.31, 0.98, 28.43], [5.75, 4.36, 28.43], [0.01, 4.18, 48.47], [3.35, 2.64, 48.28], [3.36, 5.71, 48.27], [5.03, 2.48, 47.0], [5.03, 5.86, 46.99], [5.04, 4.17, 45.76], [1.67, 4.17, 45.76], [0.0, 4.17, 44.52], [3.35, 4.17, 44.52], [3.36, 2.48, 43.3], [3.36, 5.87, 43.3], [5.03, 2.48, 42.06], [5.03, 5.87, 42.06], [5.03, 4.17, 40.83], [1.68, 4.17, 40.83], [0.0, 4.17, 39.58], [3.36, 4.17, 39.58], [3.36, 2.48, 38.35], [3.36, 5.87, 38.35], [5.03, 2.48, 37.11], [5.03, 5.87, 37.11], [5.03, 4.17, 35.88], [1.68, 4.17, 35.88], [6.7, 4.18, 34.64], [3.36, 4.17, 34.64], [3.36, 2.49, 33.41], [3.36, 5.86, 33.43], [5.05, 2.5, 32.18], [1.67, 2.45, 32.16], [4.96, 4.21, 30.93], [1.54, 4.14, 30.98], [3.19, 3.89, 29.96], [3.36, 0.79, 48.47], [0.0, 6.02, 48.28], [0.01, 2.33, 48.27], [1.68, 5.86, 47.0], [1.68, 2.48, 46.99], [1.68, 0.79, 45.76], [5.03, 0.79, 45.76], [3.35, 0.79, 44.52], [0.0, 0.79, 44.52], [0.0, 5.87, 43.3], [0.0, 2.48, 43.3], [1.68, 5.87, 42.06], [1.68, 2.48, 42.06], [1.68, 0.79, 40.83], [5.03, 0.79, 40.83], [3.36, 0.79, 39.58], [0.0, 0.79, 39.58], [0.0, 5.87, 38.35], [0.0, 2.48, 38.35], [1.68, 5.87, 37.11], [1.68, 2.48, 37.11], [1.68, 0.79, 35.88], [5.03, 0.79, 35.88], [3.36, 0.79, 34.64], [6.7, 0.79, 34.64], [6.7, 5.87, 33.41], [0.0, 2.48, 33.42], [1.69, 5.84, 32.16], [5.01, 5.88, 32.18], [1.82, 0.75, 30.98], [5.1, 0.83, 30.93], [0.17, 0.5, 29.95]], "relaxed_positions_A": [[2.37, 3.09, 7.53], [0.98, 6.47, 7.54], [0.08, 4.12, 8.11], [3.26, 0.74, 8.11], [4.32, 5.11, 8.28], [5.73, 1.72, 8.28], [2.4, 1.54, 10.36], [0.95, 4.92, 10.36], [6.69, 2.47, 10.84], [3.37, 5.86, 10.84], [4.3, 3.46, 11.31], [5.76, 0.07, 11.31], [2.4, 6.74, 13.15], [0.95, 3.35, 13.15], [0.0, 0.92, 13.67], [3.35, 4.3, 13.67], [4.3, 1.87, 14.18], [5.76, 5.25, 14.18], [2.4, 5.2, 15.99], [0.95, 1.82, 15.99], [0.0, 6.15, 16.5], [3.35, 2.76, 16.5], [4.3, 0.33, 17.02], [5.76, 3.71, 17.02], [2.4, 3.66, 18.82], [0.95, 0.28, 18.82], [0.0, 4.61, 19.34], [3.35, 1.23, 19.34], [4.3, 5.56, 19.85], [5.76, 2.18, 19.85], [2.4, 2.13, 21.66], [0.95, 5.51, 21.66], [0.0, 3.07, 22.17], [3.35, 6.46, 22.17], [4.3, 4.02, 22.69], [5.76, 0.64, 22.69], [2.39, 0.54, 24.52], [0.97, 3.92, 24.52], [0.02, 1.55, 25.0], [3.33, 4.94, 25.0], [4.36, 2.49, 25.48], [5.7, 5.87, 25.48], [2.36, 5.68, 27.54], [0.99, 2.29, 27.54], [6.65, 6.71, 27.69], [3.41, 3.32, 27.69], [4.3, 0.96, 28.44], [5.76, 4.35, 28.44], [0.0, 4.17, 48.46], [3.35, 2.63, 48.27], [3.36, 5.7, 48.27], [5.03, 2.47, 46.99], [5.03, 5.85, 46.98], [5.03, 4.16, 45.75], [1.67, 4.16, 45.75], [0.0, 4.16, 44.51], [3.35, 4.16, 44.52], [3.35, 2.47, 43.3], [3.35, 5.86, 43.3], [5.03, 2.47, 42.05], [5.03, 5.86, 42.05], [5.03, 4.16, 40.82], [1.68, 4.16, 40.82], [0.0, 4.16, 39.58], [3.35, 4.16, 39.58], [3.35, 2.47, 38.34], [3.35, 5.86, 38.34], [5.03, 2.47, 37.1], [5.03, 5.86, 37.1], [5.03, 4.16, 35.87], [1.68, 4.16, 35.87], [6.7, 4.17, 34.63], [3.36, 4.16, 34.63], [3.36, 2.48, 33.39], [3.35, 5.85, 33.41], [5.05, 2.49, 32.19], [1.67, 2.45, 32.13], [4.94, 4.2, 30.92], [1.51, 4.13, 30.94], [3.18, 3.9, 29.92], [3.36, 0.78, 48.46], [-0.0, 6.01, 48.27], [0.0, 2.32, 48.27], [1.68, 5.85, 46.99], [1.68, 2.47, 46.98], [1.68, 0.78, 45.75], [5.02, 0.78, 45.75], [3.35, 0.78, 44.51], [0.0, 0.78, 44.52], [0.0, 5.86, 43.3], [0.0, 2.47, 43.3], [1.68, 5.86, 42.05], [1.68, 2.47, 42.05], [1.68, 0.78, 40.82], [5.03, 0.78, 40.82], [3.35, 0.78, 39.58], [0.0, 0.78, 39.58], [0.0, 5.86, 38.34], [0.0, 2.47, 38.34], [1.68, 5.86, 37.1], [1.68, 2.47, 37.1], [1.68, 0.78, 35.87], [5.03, 0.78, 35.87], [3.36, 0.78, 34.63], [6.7, 0.78, 34.63], [6.7, 5.86, 33.39], [0.01, 2.47, 33.41], [1.69, 5.83, 32.13], [5.01, 5.87, 32.19], [1.84, 0.75, 30.94], [5.12, 0.81, 30.92], [0.18, 0.52, 29.92]], "largest_force_eV_per_A": 0.066}, "notes_on_the_results": {"warnings": ["Alone, the slab of OsSb₂ has states deep in its gap, as a face that isn't fully reconstructed does. Its bare levels, the dipole and the work may therefore be far from a real surface's.", "The joined cell has next to no gap in r²SCAN, so the offsets depend on how the states there are filled."]}, "run_times": ["structure search with the learned potential PET-MAD and D3 (112 atoms): 164 s on 16 vCPUs (Intel Xeon).", "r²SCAN+rVV10 potentials and edges of a bulk crystal in our DFT code, 2 runs (2 to 6 atoms): 4 s each on 16 vCPUs (AMD EPYC).", "HSE06 band edges of a bulk crystal in our DFT code, 2 runs (2 to 6 atoms): 6 to 11 s each on 16 vCPUs (AMD EPYC).", "r²SCAN+rVV10 relaxation of a slab in our DFT code, 5 runs (48 to 112 atoms): 26 to 520 s each on 16 vCPUs (AMD EPYC).", "r²SCAN+rVV10 single point of a slab in our DFT code, 5 runs (48 to 112 atoms): 22 to 134 s each on 16 vCPUs (AMD EPYC, Intel Xeon)."]}